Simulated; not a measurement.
{"formula": "Rb3NaIrO6", "space_group": "R-3c", "property": "effective masses", "method": {"name": "r²SCAN without spin–orbit coupling or phonons, as the bare bands' conductivity masses, averaged over each edge's carriers at 300 K", "program": "The DFT code and BoltzTraP2 26.3.1", "known_error": "Our tests don't cover masses that fail their checks, or that are from a gap under 0.1 eV."}, "notes": ["The remaining notes are on the crystal's structure and ground state.", "The magnetic orders were compared without spin–orbit coupling, which is strong on Ir, and can change which is lowest.", "r²SCAN can choose the wrong magnetic order, or give one to a crystal that really has none."], "caution": "Some of these results are doubtful; see the notes after them.", "values": {"electron_mass_mₑ": null, "hole_mass_mₑ": null}, "structure": {"cell": {"a": 10.627, "c": 11.798}, "sites": [["Rb", "18e", 0.3543, 0, 0.25], ["Na", "6a", 0, 0, 0.25], ["Ir", "6b", 0, 0, 0], ["O", "36f", 0.0144, 0.1499, 0.4071]], "relaxed_in": "r²SCAN", "starting_structure": "a guess, made by putting other elements into another crystal's structure, and relaxing or resizing it with learned potentials"}, "ground_state": {"method": "r²SCAN", "program": "dft", "energy_above_hull_meV_per_atom": 22, "magnetic_order": "antiferromagnetic"}, "notes_on_the_results": {"notes": ["Carrier masses, by BoltzTraP2 on the DFT code's bands in r²SCAN without spin–orbit coupling, whose gap is 0.08 eV. They are averaged over the carriers in all of a band edge's valleys at 300 K, with one relaxation time, and over magnetic domains. The figures in these notes are only a guide, and aren't given as values.", "Electrons: 6.50 mₑ in the ab plane and 10.0 along c, with a harmonic mean of 7.36. Their density-of-states mass, with all bands and valleys, is 6.48 mₑ. At the edge's own wavevector, the next band of its spin lies 0.10 eV higher. Among the states within 0.1 eV of the edge, that vertical distance falls to zero.", "Holes: 13.5 mₑ in the ab plane and 3.40 along c, with a harmonic mean of 6.78. Their density-of-states mass, with all bands and valleys, is 6.01 mₑ. At the edge's own wavevector, the next band of its spin lies 0.13 eV lower. Among the states within 0.1 eV of the edge, that vertical distance falls to zero.", "The magnetic cell is twice as large as the crystal's primitive cell. That folds the bands, so the next band can be the same one, brought from another wavevector.", "With a gap under 0.1 eV the masses are unsure, since a slight error in the levels could close it, or change a light mass greatly.", "The remaining notes are on the crystal's structure and ground state.", "Without a U, the gap in r²SCAN of a compound with moments on an open d shell can be several times too narrow."]}, "run_times": {"this_property": ["r²SCAN single point with band energies, 5 runs (44 atoms, 250 k-points, spin-polarised): from 77 s (bands at 28 k-points) to 7.1 min (bands at 320 k-points) on 16 vCPUs, summing to 19 min.", "BoltzTraP2, band interpolation and Boltzmann transport (44 atoms, 20 bands, 246 irreducible k-points): 7 s on 4 vCPUs (AMD EPYC).", "Together these used 5.0 vCPU-hours."]}}